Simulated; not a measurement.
{"formula": "Si(SeO3)2", "space_group": "P2_1/c", "property": "effective masses", "method": {"name": "r²SCAN without spin–orbit coupling or phonons, as the bare bands' conductivity masses, averaged over each edge's carriers at 300 K", "program": "The DFT code and BoltzTraP2 26.3.1", "known_error": "We have no test on bands as narrow as its holes', whose masses depend strongly on the functional, and whose real carriers often hop as small polarons, while in our tests the electrons' masses of 12 semiconductors were 8% off HSE06's."}, "notes": ["A carrier's mass is the harmonic mean over directions.", "The distance to the next band is the least at one k-point, among the states within 0.1 eV of the edge.", "Coordinates of k are in the reciprocal axes of the conventional cell.", "The remaining notes are on the crystal's structure and ground state.", "The gap in r²SCAN is typically 20 to 30% too narrow, by our tests."], "structure": {"cell": {"a": 4.935, "b": 6.751, "c": 8.587, "beta": 124.29}, "sites": [["Si", "2a", 0, 0, 0], ["Se", "4e", 0.3013, 0.165, 0.788], ["O", "4e", 0.1897, 0.0913, 0.2333], ["O", "4e", 0.2688, 0.154, 0.9777], ["O", "4e", 0.2855, 0.7026, 0.5889]], "relaxed_in": "r²SCAN", "starting_structure": "a guess, made by putting other elements into another crystal's structure, and relaxing or resizing it with learned potentials"}, "values": {"electron_mass_mₑ": 2.0, "electron_masses_by_direction_mₑ": {"at 2° from c": 0.9, "at 2° from the normal to the bc plane": 4.0, "along b": 5.9}, "electron_density_of_states_mass_mₑ": 5.8, "effective_density_of_conduction_states_at_300_K_per_cm3": 3.5e+20, "conduction_bottom_at": "near k = (0.17, 0, −0.04)", "distance_to_the_next_conduction_band_eV": 0.0, "hole_mass_mₑ": 5.3, "hole_masses_by_direction_mₑ": {"along b": 3.1, "at 9° from the normal to the ab plane": 7.6, "at 9° from a": 9.2}, "hole_density_of_states_mass_mₑ": 8.7, "effective_density_of_valence_states_at_300_K_per_cm3": 6.5e+20, "valence_top_at": "near k = (0, 0.24, 0)", "distance_to_the_next_valence_band_eV": 0.0}, "ground_state": {"method": "r²SCAN", "program": "dft", "energy_above_hull_meV_per_atom": 13, "magnetic_order": "none"}, "run_times": {"this_property": ["r²SCAN single point with band energies, 5 runs (18 atoms, 40 k-points): from 8 s (bands at 72 k-points) to 16 s (bands at 320 k-points) on 16 vCPUs (AMD EPYC), summing to 67 s.", "r²SCAN single point with band energies, 2 runs (18 atoms, 40 k-points): 10 s (bands at 1 k-point) and 11 s (bands at 14 k-points) on 4 vCPUs (AMD EPYC).", "BoltzTraP2, band interpolation and Boltzmann transport (18 atoms, 7 bands, 583 irreducible k-points): 42 s on 4 vCPUs (AMD EPYC).", "Together these used 22 vCPU-minutes."]}}